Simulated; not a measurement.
{"material": "P4/mmm FePt(101) on Pnnm FeSe₂(010)", "family": "metals on semiconductors and insulators", "design": {"substrate": "FeSe2", "film": "FePt", "fit": 1}, "method": "One abrupt interface between two stoichiometric slabs in vacuum, at 0 K, with the film strained to the substrate. Indices are on the axes of each space group's standard setting. Each crystal was relaxed beforehand in r²SCAN+rVV10 in VASP. The learned potential PET-MAD ranked its faces and endings, and with D3 chose the arrangement, and but for magnetic metals and some other magnets set the film's thinning and inner displacements and each slab's far face, which DFT holds as they are. r²SCAN+rVV10 in our DFT code (PAW, 480 eV, dipole correction) relaxed up to 6 Å on each side of the interface, and the same atoms of each slab alone, for up to three pairs of endings. The values are those of the pair with the highest work of separation less the cost of its two cuts, which is the potential's less what the bare slabs gain in DFT. Band edges are those of the unstrained bulk crystals in HSE06, plus any spin–orbit shift, lined up by the atoms' potentials in each slab's middle, and followed to the interface along any field there. The spin–orbit shifts of FeSe₂ are from r²SCAN in VASP.", "check_against_measurements": {"summary": "The barriers were compared with published measurements on 249 pairs, whatever face was measured and with a pair's two barriers related by its measured gap, and were 0.45 eV off for electrons and 0.53 for holes (root mean square), with the largest misses on wide gaps. Their differences between two substrates under one metal beat predicting none, though for electrons only narrowly without the gaps of over 5 eV, but those between two metals on one substrate didn't: they were 0.44 eV off against 0.38, though 70% of those measured at 0.2 eV or more had the right sign. The works were compared with those of 62 pairs, mostly from liquid drops on ceramics or glass and then raised by 28% (the median by which the solid metals' calculated surface energies exceed their liquids' measured surface tensions), and were 0.76 J/m² too high on average, most of all on nitrides, SiC and diamond, and their differences were worse than predicting none (1.04 against 0.54 J/m²). The dipole is unchecked. Where two metals' barriers were calculated to differ by 0.65 eV or more, the measured difference was typically a third of that, so a ranking of metals is the calculation's, and may not hold in real contacts. The 25 electron barriers that were calculated at 0.6 eV or less, with 1.5 eV or more for holes, were 0.5 eV too low on average. About a fifth of the library was added after this comparison: most of its magnets, ordered alloys and semimetals, every crystal of over 24 atoms, and those with Pr, Nd or a noble gas. Eleven electron barriers with those metals, seven of them Cr's, were then 0.77 eV off, or 0.43 without Cr on BN, which was 2.2 eV too low. Three more were stopped unfinished.", "properties": {"electron barrier": {"bar": "missed, with an error in a change of substrate of 0.63 eV, against a bar of 0.40 and 1.31 for predicting no change", "least_change_taken_as_resolved": "0.65 eV"}, "hole barrier": {"bar": "missed, with an error in a change of substrate of 0.80 eV, against a bar of 0.40 and 1.71 for predicting no change", "least_change_taken_as_resolved": "0.8 eV"}}, "failed": {"a barrier's change between two metals on one substrate": "an error of 0.44 eV, against a bar of 0.40 and 0.38 for predicting no change", "work of separation": "an error in a change of 1.04 J/m², against a bar of 0.45 and 0.54 for predicting no change"}}, "known_limit": "Against measurements of liquid metals on crystals with a gap, this method's works of separation did worse than predicting no change. They are those of ideal, clean faces, and can be many times the measured ones, above all on diamond, SiC and nitrides.", "warnings": ["Nothing tests how far the two crystals would react in time, or whether this interface could be grown. Other faces, endings or oxygen contents can give very different values."], "caution": "Some of these results are doubtful; see the notes after them.", "substrate": {"formula": "FeSe2", "space_group": "Pnnm", "lattice_lengths_A": [4.77, 5.745, 3.572], "face": "(010)", "cells_in_the_ending": 1, "outer_planes_before_relaxing": "Se, Fe at 0.8 Å, Se at 1.5 Å, Se at 2.9 Å", "on_the_relaxed_bare_face": "each element's outermost atom lies at a depth of 0.0 Å for Se and 0.9 Å for Fe", "hse06_gap_eV": 1.55, "r2scan_rvv10_gap_without_spin_orbit_coupling_eV": 0.79, "spin_orbit_coupling_included": true, "bare_ionisation_energy_eV": 5.53, "bare_electron_affinity_eV": 3.98}, "film": {"formula": "FePt", "space_group": "P4/mmm", "lattice_lengths_A": [2.727, 2.727, 3.709], "face": "(101)", "cells_in_the_ending": 1, "outer_planes_before_relaxing": "FePt, FePt at 2.2 Å", "on_the_relaxed_bare_face": "each element's outermost atom lies at a depth of 0.0 Å for Fe and 0.1 Å for Pt", "note": "The lattice lengths are the unstrained crystal's, and the bare levels the strained film's.", "bare_work_function_eV": 4.91}, "fit": "4 cells of FePt(101) on 3 of FeSe₂(010), with [10-1] along [100], in 51.1 Å² and 120 atoms; the film is strained by +3.6% and −1.8% in the plane and −1.0% along its normal", "values": {"electron_barrier_eV": 0.94, "hole_barrier_eV": 0.62, "work_of_separation_J_per_m2": 2.24, "shortest_distance_across_A": 2.36, "interface_dipole_eV": -0.0}, "standard_errors": {}, "definitions": {"electron_barrier_eV": "The substrate's conduction edge less the Fermi level.", "hole_barrier_eV": "The Fermi level less the substrate's valence edge.", "work_of_separation_J_per_m2": "The energy to part the interface into two relaxed slabs, with the film still strained.", "shortest_distance_across_A": "The shortest distance between an atom of the substrate and one of the film.", "interface_dipole_eV": "How far joining raises the film's levels against the substrate's, from where a common vacuum level puts them."}, "search": ["the learned potential PET-MAD, with D3's dispersion, relaxed 32 placings, and has a work of separation of 2.43 J/m² for this one", "FeSe₂ ends, before relaxing and in one cell of its face, in Se, Fe at 0.8 Å, Se at 1.5 Å, Se at 2.9 Å", "FePt ends, before relaxing and in one cell of its face, in FePt, FePt at 2.2 Å", "FePt's (101) is (111) on the fcc-like axes that are often used for it", "the potential has no spin, and was given Cr in place of Fe", "in the search, ferromagnetic FePt kept its bulk's structure throughout"], "other_endings": [], "bonding": "shortest distance across 2.36 Å (Fe–Se, the film's atom first); contacts within 1.17 times their covalent radii and 0.7 Å of both atoms' shortest: Fe–Se 7.8 per nm² at 2.36–2.55 Å, Pt–Se 7.8 per nm² at 2.51–2.79 Å, Pt–Fe 3.9 per nm² at 3.04–3.10 Å", "structure": {"cell_A": [[0.0, 4.77, 0.0], [-10.715, 0.0, 0.0], [0.0, 0.0, 48.0]], "symbols": "Se Fe Se Se Fe Se Se Fe Se Se Fe Se Se Fe Se Se Fe Se Se Fe Se Se Fe Se Se Fe Se Se Fe Se Se Fe Se Se Fe Se Se Fe Se Se Fe Se Se Fe Se Se Fe Se Se Fe Se Se Fe Se Se Fe Se Se Fe Se Se Fe Se Se Fe Se Se Fe Se Se Fe Se Fe Pt Fe Pt Fe Pt Fe Pt Fe Pt Fe Pt Fe Pt Fe Pt Fe Pt Fe Pt Fe Pt Fe Pt Fe Pt Fe Pt Fe Pt Fe Pt Fe Pt Fe Pt Fe Pt Fe Pt Fe Pt Fe Pt Fe Pt Fe Pt", "substrate_atoms": 72, "positions_from_the_learned_potential_A": [[-7.14, 3.74, 6.66], [-5.36, 2.48, 7.56], [-7.14, 1.02, 8.14], [-5.36, 3.42, 9.57], [-7.14, 4.76, 10.32], [-5.36, 1.37, 11.07], [-7.14, 3.75, 12.44], [-5.36, 2.39, 13.19], [-7.14, 1.02, 13.94], [-5.36, 3.4, 15.31], [-7.14, 0.0, 16.06], [-5.36, 1.37, 16.81], [-7.14, 3.75, 18.18], [-5.36, 2.39, 18.93], [-7.14, 1.02, 19.68], [-5.36, 3.4, 21.06], [-7.14, 0.0, 21.81], [-5.36, 1.37, 22.56], [-7.14, 3.76, 23.93], [-5.36, 2.38, 24.69], [-7.13, 1.02, 25.44], [-5.35, 3.41, 26.84], [-7.14, 0.03, 27.49], [-5.39, 1.32, 28.46], [-3.57, 3.74, 6.66], [-1.79, 2.48, 7.56], [-3.57, 1.02, 8.14], [-1.79, 3.42, 9.57], [-3.57, 4.76, 10.32], [-1.79, 1.37, 11.07], [-3.57, 3.75, 12.44], [-1.79, 2.39, 13.19], [-3.57, 1.02, 13.94], [-1.79, 3.4, 15.31], [-3.57, 0.0, 16.06], [-1.79, 1.37, 16.81], [-3.57, 3.75, 18.18], [-1.79, 2.39, 18.93], [-3.57, 1.02, 19.68], [-1.79, 3.4, 21.06], [-3.57, 0.0, 21.81], [-1.79, 1.37, 22.56], [-3.58, 3.76, 23.93], [-1.79, 2.39, 24.67], [-3.58, 1.03, 25.43], [-1.79, 3.43, 26.8], [-3.57, 0.04, 27.48], [-1.79, 1.34, 28.25], [-0.0, 3.74, 6.66], [-8.93, 2.48, 7.56], [-0.0, 1.02, 8.14], [-8.93, 3.42, 9.57], [-0.0, 4.76, 10.32], [-8.93, 1.37, 11.07], [0.0, 3.75, 12.44], [-8.93, 2.39, 13.19], [0.0, 1.02, 13.94], [-8.93, 3.4, 15.31], [0.0, 0.0, 16.06], [-8.93, 1.37, 16.81], [0.0, 3.75, 18.18], [-8.93, 2.39, 18.93], [0.0, 1.02, 19.68], [-8.93, 3.4, 21.06], [0.0, 0.0, 21.81], [-8.93, 1.37, 22.56], [-10.71, 3.75, 23.92], [-8.92, 2.39, 24.68], [-10.71, 1.03, 25.41], [-8.92, 3.42, 26.81], [-10.71, 0.05, 27.44], [-8.89, 1.33, 28.32], [-6.86, 3.02, 41.34], [-8.2, 0.63, 41.34], [-6.86, 4.69, 39.17], [-8.2, 2.31, 39.17], [-6.86, 1.6, 36.99], [-8.2, 3.98, 36.99], [-6.86, 3.27, 34.82], [-8.2, 0.88, 34.82], [-6.86, 0.17, 32.64], [-8.2, 2.56, 32.64], [-6.86, 1.85, 30.47], [-8.2, 4.23, 30.47], [-9.54, 3.02, 41.34], [-0.16, 0.63, 41.34], [-9.54, 4.69, 39.17], [-0.16, 2.31, 39.17], [-9.54, 1.6, 36.99], [-0.16, 3.98, 36.99], [-9.54, 3.27, 34.82], [-0.16, 0.88, 34.82], [-9.54, 0.17, 32.64], [-0.16, 2.56, 32.64], [-9.54, 1.85, 30.47], [-0.16, 4.23, 30.47], [-1.5, 3.02, 41.34], [-2.84, 0.63, 41.34], [-1.5, 4.69, 39.17], [-2.84, 2.31, 39.17], [-1.5, 1.6, 36.99], [-2.84, 3.98, 36.99], [-1.5, 3.27, 34.82], [-2.84, 0.88, 34.82], [-1.5, 0.17, 32.64], [-2.84, 2.56, 32.64], [-1.5, 1.85, 30.47], [-2.84, 4.23, 30.47], [-4.18, 3.02, 41.34], [-5.52, 0.63, 41.34], [-4.18, 4.69, 39.17], [-5.52, 2.31, 39.17], [-4.18, 1.6, 36.99], [-5.52, 3.98, 36.99], [-4.18, 3.27, 34.82], [-5.52, 0.88, 34.82], [-4.18, 0.17, 32.64], [-5.52, 2.56, 32.64], [-4.18, 1.85, 30.47], [-5.52, 4.23, 30.47]], "relaxed_positions_A": [[-7.14, 3.74, 6.66], [-5.36, 2.48, 7.56], [-7.14, 1.02, 8.14], [-5.36, 3.42, 9.57], [-7.14, 4.76, 10.32], [-5.36, 1.37, 11.07], [-7.14, 3.75, 12.44], [-5.36, 2.39, 13.19], [-7.14, 1.02, 13.94], [-5.36, 3.4, 15.31], [-7.14, 0.0, 16.06], [-5.36, 1.37, 16.81], [-7.14, 3.75, 18.18], [-5.36, 2.39, 18.93], [-7.14, 1.02, 19.68], [-5.36, 3.4, 21.06], [-7.14, 0.0, 21.81], [-5.36, 1.37, 22.56], [-7.15, 3.76, 23.92], [-5.35, 2.39, 24.66], [-7.14, 1.03, 25.41], [-5.38, 3.32, 26.81], [-7.13, -0.04, 27.59], [-5.42, 1.3, 28.83], [-3.57, 3.74, 6.66], [-1.79, 2.48, 7.56], [-3.57, 1.02, 8.14], [-1.79, 3.42, 9.57], [-3.57, 4.76, 10.32], [-1.79, 1.37, 11.07], [-3.57, 3.75, 12.44], [-1.79, 2.39, 13.19], [-3.57, 1.02, 13.94], [-1.79, 3.4, 15.31], [-3.57, 0.0, 16.06], [-1.79, 1.37, 16.81], [-3.57, 3.75, 18.18], [-1.79, 2.39, 18.93], [-3.57, 1.02, 19.68], [-1.79, 3.4, 21.06], [-3.57, 0.0, 21.81], [-1.79, 1.37, 22.56], [-3.57, 3.78, 23.94], [-1.79, 2.39, 24.68], [-3.57, 1.04, 25.44], [-1.78, 3.3, 26.84], [-3.62, -0.12, 27.72], [-1.73, 1.04, 28.81], [-0.0, 3.74, 6.66], [-8.93, 2.48, 7.56], [-0.0, 1.02, 8.14], [-8.93, 3.42, 9.57], [-0.0, 4.76, 10.32], [-8.93, 1.37, 11.07], [0.0, 3.75, 12.44], [-8.93, 2.39, 13.19], [0.0, 1.02, 13.94], [-8.93, 3.4, 15.31], [0.0, 0.0, 16.06], [-8.93, 1.37, 16.81], [0.0, 3.75, 18.18], [-8.93, 2.39, 18.93], [0.0, 1.02, 19.68], [-8.93, 3.4, 21.06], [0.0, 0.0, 21.81], [-8.93, 1.37, 22.56], [-10.71, 3.76, 23.93], [-8.93, 2.38, 24.68], [-10.72, 1.03, 25.43], [-8.9, 3.29, 26.82], [-10.69, -0.12, 27.6], [-8.94, 1.14, 28.75], [-6.85, 3.44, 41.6], [-8.19, 1.05, 41.6], [-6.85, 5.11, 39.43], [-8.19, 2.73, 39.43], [-6.85, 2.01, 37.25], [-8.19, 4.4, 37.25], [-6.83, 3.67, 35.07], [-8.19, 1.27, 35.09], [-6.84, 0.45, 32.9], [-8.18, 2.87, 32.93], [-6.88, 2.09, 30.76], [-8.2, 4.45, 30.71], [-9.53, 3.44, 41.6], [-0.16, 1.05, 41.6], [-9.53, 5.11, 39.43], [-0.16, 2.73, 39.43], [-9.53, 2.01, 37.25], [-0.16, 4.4, 37.25], [-9.52, 3.68, 35.07], [-0.16, 1.28, 35.09], [-9.54, 0.47, 32.88], [-0.15, 2.9, 32.95], [-9.55, 2.14, 30.84], [-0.16, 4.47, 30.69], [-1.5, 3.44, 41.6], [-2.84, 1.05, 41.6], [-1.5, 5.11, 39.43], [-2.84, 2.73, 39.43], [-1.5, 2.01, 37.25], [-2.84, 4.4, 37.25], [-1.5, 3.68, 35.07], [-2.84, 1.28, 35.08], [-1.49, 0.49, 32.87], [-2.84, 2.91, 32.93], [-1.49, 2.14, 30.88], [-2.84, 4.43, 30.65], [-4.17, 3.44, 41.6], [-5.51, 1.05, 41.6], [-4.17, 5.11, 39.43], [-5.51, 2.73, 39.43], [-4.17, 2.01, 37.25], [-5.51, 4.4, 37.25], [-4.2, 3.68, 35.07], [-5.51, 1.27, 35.09], [-4.18, 0.46, 32.88], [-5.51, 2.84, 32.91], [-4.12, 2.1, 30.79], [-5.52, 4.43, 30.73]], "largest_force_eV_per_A": 0.313}, "notes_on_the_results": {"warnings": ["Alone, the slab of FeSe₂ has states deep in its gap, as a face that isn't fully reconstructed does. Its bare levels, the dipole and the work may therefore be far from a real surface's, and so may the line-up where the crystals hardly bond.", "Relaxation hadn't settled in the joined cell (0.31 eV/Å).", "The comparison with measurements had no search of the whole zone, and took every spin–orbit shift from r²SCAN, so it doesn't test how the edges of FeSe₂ are found here."]}, "run_times": ["structure search with the learned potential PET-MAD and D3 (120 atoms): 430 s on 16 vCPUs (AMD EPYC).", "r²SCAN+rVV10 potentials and edges of a bulk crystal in our DFT code (6 atoms): 6 s on 16 vCPUs (AMD EPYC).", "HSE06 band edges of a bulk crystal in our DFT code (6 atoms): 12 s on 16 vCPUs (AMD EPYC).", "r²SCAN+rVV10 relaxation of a slab in our DFT code, 5 runs (48 to 120 atoms): 67 to 4,294 s each on 16 vCPUs (AMD EPYC, Intel Xeon).", "r²SCAN+rVV10 single point of a slab in our DFT code (120 atoms): 1,287 s on 60 vCPUs (Intel Xeon).", "r²SCAN+rVV10 single point of a slab in our DFT code, 2 runs (48 to 72 atoms): 71 to 160 s each on 16 vCPUs (AMD EPYC).", "HSE06 band edges of FeSe₂, at listed points and over the zone, in our DFT code (6 atoms): 11 s on 16 vCPUs (AMD EPYC)."]}